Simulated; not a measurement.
{"material": "I4₁/amd NbBO₄(110) on Cmcm InVO₄(001)", "family": "junctions of semiconductors and insulators", "design": {"substrate": "InVO4", "film": "NbBO4", "fit": 1}, "method": "One abrupt interface between two stoichiometric slabs in vacuum, at 0 K, with the film strained to the substrate. Indices are on the axes of each space group's standard setting. Each crystal was relaxed beforehand in r²SCAN+rVV10 in VASP. The learned potential PET-MAD ranked its faces and endings, and with D3 chose the arrangement, and but for magnetic metals and some other magnets set the film's thinning and inner displacements and each slab's far face, which DFT holds as they are. r²SCAN+rVV10 in our DFT code (PAW, 480 eV, dipole correction) relaxed up to 6 Å on each side of the interface, and the same atoms of each slab alone, for up to three pairs of endings. The values are those of the pair with the highest work of separation less the cost of its two cuts, which is the potential's less what the bare slabs gain in DFT. Band edges are those of the unstrained bulk crystals in HSE06, plus any spin–orbit shift from r²SCAN in VASP, lined up by the atoms' potentials in each slab's middle, and followed to the interface along any field there.", "check_against_measurements": {"summary": "The valence offsets were compared with published measurements on 103 pairs, whatever face was measured, and the conduction offsets on 40, many of them derived from measured gaps. They were 0.91 and 0.93 eV off (root mean square). Half of the valence offsets were within 0.38 eV, but 19 missed by over 1 eV, and the worst by 3.9 eV. Sorted afterwards, those with a face that is said to be made neutral by a partly filled plane, or with a warning of a field, did no better than predicting no change, and those with a gap of over 6 eV were about 1.2 eV off. The work and the dipole are unchecked. About a fifth of the library was added after this comparison: most of its magnets, ordered alloys and semimetals, every crystal of over 24 atoms, and those with Pr, Nd or a noble gas.", "properties": {"valence offset": {"bar": "missed, with a mean error in a change of 0.92 eV, against a bar of 0.35 and 1.76 for predicting no change", "least_change_taken_as_resolved": "0.95 eV"}, "conduction offset": {"bar": "missed, with a mean error in a change of 0.70 eV, against a bar of 0.35 and 1.42 for predicting no change", "least_change_taken_as_resolved": "0.95 eV"}}}, "warnings": ["Nothing tests how far the two crystals would react in time, or whether this interface could be grown. Other faces, endings or oxygen contents can give very different values."], "caution": "Some of these results are doubtful; see the notes after them.", "substrate": {"formula": "InVO4", "space_group": "Cmcm", "lattice_lengths_A": [5.751, 8.446, 6.621], "face": "(001)", "cells_in_the_ending": 2, "outer_planes_before_relaxing": "InO₂, V₂O₄ at 1.7 Å", "on_the_relaxed_bare_face": "each element's outermost atom lies at a depth of 0.0 Å for O, 0.4 Å for In and 1.6 Å for V", "hse06_gap_eV": 4.65, "r2scan_rvv10_gap_without_spin_orbit_coupling_eV": 3.53, "spin_orbit_coupling_included": true, "bare_ionisation_energy_eV": 7.87, "bare_electron_affinity_eV": 3.23}, "film": {"formula": "NbBO4", "space_group": "I4_1/amd", "lattice_lengths_A": [6.216, 6.216, 5.482], "face": "(110)", "cells_in_the_ending": 1, "outer_planes_before_relaxing": "O₂, NbB at 0.8 Å, O₂ at 1.6 Å, O₂ at 2.2 Å", "on_the_relaxed_bare_face": "each element's outermost atom lies at a depth of 0.0 Å for O, 0.7 Å for B and 1.5 Å for Nb", "note": "The lattice lengths are the unstrained crystal's, and the bare levels the strained film's.", "hse06_gap_eV": 4.3, "r2scan_rvv10_gap_without_spin_orbit_coupling_eV": 3.18, "spin_orbit_coupling_included": true, "bare_ionisation_energy_eV": 9.08, "bare_electron_affinity_eV": 4.77}, "fit": "2 cells of NbBO₄(110) on 2 of InVO₄(001), with [1-1-1] along [110], in 48.6 Å² and 168 atoms; the film is strained by +4.9% and −3.9% in the plane and −0.1% along its normal", "values": {"valence_offset_eV": 0.48, "conduction_offset_eV": 0.13, "work_of_separation_J_per_m2": 1.57, "shortest_distance_across_A": 1.98, "interface_dipole_eV": 1.68, "alignment": "between types I and II, as the two conduction edges are nearly level"}, "standard_errors": {}, "definitions": {"valence_offset_eV": "The film's valence edge less the substrate's.", "conduction_offset_eV": "The film's conduction edge less the substrate's.", "work_of_separation_J_per_m2": "The energy to part the interface into two relaxed slabs, with the film still strained.", "shortest_distance_across_A": "The shortest distance between an atom of the substrate and one of the film.", "interface_dipole_eV": "How far joining raises the film's levels against the substrate's, from where a common vacuum level puts them."}, "search": ["the learned potential PET-MAD, with D3's dispersion, relaxed 32 placings, and has a work of separation of 1.62 J/m² for this one", "InVO₄(001) is made neutral by a partly filled outer plane, and ends, before relaxing and in 2 cells of its face, in InO₂, V₂O₄ at 1.7 Å", "NbBO₄ ends, before relaxing and in one cell of its face, in O₂, NbB at 0.8 Å, O₂ at 1.6 Å, O₂ at 2.2 Å"], "other_endings": [], "bonding": "shortest distance across 1.98 Å (O–In, the film's atom first); contacts within 1.17 times their covalent radii and 0.7 Å of both atoms' shortest: O–In 4.1 per nm² at 1.98–2.21 Å, Nb–O 4.1 per nm² at 2.01–2.08 Å", "structure": {"cell_A": [[-1.872, 4.754, 0.0], [-8.346, -4.754, 0.0], [0.0, 0.0, 51.2]], "symbols": "In O O V O O V O O O O In In O O V O O V O O O O In In O O V O O V O O O O In In O O V O O V O O O O In In O O V O O V O O O O In In O O V O O V O O O O In O O Nb B O O O O Nb B O O O O Nb B O O O O Nb B O O O O Nb B O O O O Nb B O O O O Nb B O O O O Nb B O O O O Nb B O O O O Nb B O O O O Nb B O O O O Nb B O O O O Nb B O O O O Nb B O O O O Nb B O O O O Nb B O O", "substrate_atoms": 72, "positions_from_the_learned_potential_A": [[-8.17, -4.29, 6.98], [-1.65, 1.27, 6.72], [-8.13, 0.96, 6.55], [-2.45, 1.82, 8.19], [-4.03, 1.29, 8.29], [-2.26, 3.63, 8.21], [-5.92, -3.01, 8.14], [-7.53, -3.29, 8.79], [-5.58, -1.38, 8.18], [-1.74, 1.19, 9.55], [-6.76, 0.97, 9.18], [-0.04, 0.01, 10.08], [-5.03, -0.01, 9.74], [-3.34, -1.17, 10.22], [-8.5, -1.14, 10.29], [-4.48, 3.01, 11.6], [-2.83, 3.67, 11.63], [-4.54, 1.26, 11.54], [-7.67, -1.69, 11.61], [-6.04, -1.01, 11.54], [-7.73, -3.47, 11.67], [-3.36, -1.19, 12.97], [-8.47, -1.19, 12.97], [0.0, 0.0, 13.26], [-5.11, 0.0, 13.26], [-1.75, 1.19, 13.54], [-6.86, 1.19, 13.54], [-2.53, 1.72, 14.91], [-4.17, 1.05, 14.91], [-2.51, 3.49, 14.91], [-5.77, -3.03, 14.91], [-7.41, -3.7, 14.91], [-5.75, -1.26, 14.91], [-1.75, 1.19, 16.28], [-6.86, 1.19, 16.28], [0.0, 0.0, 16.57], [-5.11, 0.0, 16.57], [-3.36, -1.19, 16.85], [-8.47, -1.19, 16.85], [-4.45, 3.03, 18.22], [-2.81, 3.7, 18.22], [-4.47, 1.26, 18.22], [-7.69, -1.72, 18.22], [-6.05, -1.05, 18.22], [-7.71, -3.49, 18.22], [-3.36, -1.19, 19.59], [-8.47, -1.19, 19.59], [0.0, 0.0, 19.88], [-5.11, 0.0, 19.88], [-1.75, 1.19, 20.16], [-6.86, 1.19, 20.16], [-2.48, 1.7, 21.56], [-4.14, 1.04, 21.52], [-2.41, 3.47, 21.62], [-5.8, -3.02, 21.5], [-7.39, -3.77, 21.56], [-5.8, -1.24, 21.5], [-1.69, 1.12, 22.89], [-6.87, 1.27, 22.87], [-10.17, -0.06, 23.33], [-5.19, 0.06, 23.09], [-3.53, -1.04, 23.79], [-8.78, -1.34, 24.25], [-4.54, 3.12, 25.04], [-3.08, 3.85, 24.9], [-4.49, 1.4, 24.67], [-7.51, -1.93, 25.14], [-6.09, -0.89, 24.78], [-7.26, -3.46, 24.57], [-3.65, -1.23, 26.62], [-7.53, -2.0, 26.89], [-5.08, 0.19, 26.27], [-4.22, 2.23, 44.65], [-2.01, 3.66, 44.65], [-7.97, -4.19, 43.72], [-3.12, 2.95, 43.91], [-2.92, 1.7, 43.01], [-1.45, -0.56, 43.02], [-3.9, -0.55, 42.35], [-8.81, -3.07, 42.35], [-2.18, 0.57, 41.58], [-8.91, -1.81, 41.55], [-2.62, -1.43, 40.78], [-1.74, 2.57, 40.78], [-0.82, 0.18, 40.17], [-3.55, 0.95, 40.17], [-3.12, 2.95, 39.38], [-7.97, -4.18, 39.38], [-9.78, -0.68, 38.58], [-4.8, 1.82, 38.59], [-2.24, 1.82, 37.98], [-2.12, -0.68, 37.99], [-8.91, -1.81, 37.19], [-2.18, 0.57, 37.19], [-1.0, 0.97, 36.39], [-3.36, 0.17, 36.39], [-4.3, 2.54, 35.79], [-1.93, 3.35, 35.79], [-7.97, -4.18, 34.99], [-3.12, 2.95, 34.99], [-3.06, 1.7, 34.19], [-1.31, -0.56, 34.2], [-3.86, -0.56, 33.59], [-8.85, -3.05, 33.6], [-2.18, 0.57, 32.8], [-8.91, -1.81, 32.8], [-2.61, -1.44, 32.01], [-1.75, 2.58, 32.02], [-0.86, 0.23, 31.36], [-3.5, 0.91, 31.39], [-3.11, 2.98, 30.58], [-8.0, -4.14, 30.57], [-9.81, -0.64, 29.84], [-4.84, 1.68, 29.91], [-2.23, 1.92, 29.09], [-2.19, -0.93, 29.08], [-3.67, -2.01, 28.53], [-2.69, 2.01, 27.78], [-1.74, 2.54, 26.97], [-3.96, 1.71, 27.4], [-7.46, -2.53, 44.65], [-5.25, -1.09, 44.65], [-4.74, 0.57, 43.72], [-6.35, -1.81, 43.91], [-6.16, -3.05, 43.01], [-6.56, -0.56, 43.02], [-9.01, -0.55, 42.35], [-5.58, 1.68, 42.35], [-7.29, 0.57, 41.58], [-3.8, -1.81, 41.55], [-7.73, -1.43, 40.78], [-4.98, -2.19, 40.78], [-5.93, 0.18, 40.17], [-6.78, -3.8, 40.17], [-6.35, -1.81, 39.38], [-4.74, 0.57, 39.38], [-4.68, -0.68, 38.58], [-8.04, -2.94, 38.59], [-5.48, -2.94, 37.98], [-7.23, -0.68, 37.99], [-3.8, -1.81, 37.19], [-7.29, 0.57, 37.19], [-6.11, 0.97, 36.39], [-8.47, 0.17, 36.39], [-7.54, -2.21, 35.79], [-5.17, -1.41, 35.79], [-4.73, 0.57, 34.99], [-6.36, -1.81, 34.99], [-6.29, -3.05, 34.19], [-6.42, -0.56, 34.2], [-8.97, -0.56, 33.59], [-5.61, 1.7, 33.6], [-7.29, 0.57, 32.8], [-3.8, -1.81, 32.8], [-7.72, -1.41, 32.02], [-4.98, -2.22, 32.0], [-5.86, 0.1, 31.45], [-6.8, -3.78, 31.39], [-6.38, -1.78, 30.6], [-4.68, 0.46, 30.65], [-4.61, -0.72, 29.77], [-8.04, -2.87, 29.77], [-5.51, -2.87, 29.21], [-7.14, -0.59, 29.24], [-8.81, -1.62, 28.34], [-7.44, 0.62, 28.41], [-6.36, 1.03, 27.53], [-8.65, 0.22, 27.78]], "relaxed_positions_A": [[-8.17, -4.29, 6.98], [-1.65, 1.27, 6.72], [-8.13, 0.96, 6.55], [-2.45, 1.82, 8.19], [-4.03, 1.29, 8.29], [-2.26, 3.63, 8.21], [-5.92, -3.01, 8.14], [-7.53, -3.29, 8.79], [-5.58, -1.38, 8.18], [-1.74, 1.19, 9.55], [-6.76, 0.97, 9.18], [-0.04, 0.01, 10.08], [-5.03, -0.01, 9.74], [-3.34, -1.17, 10.22], [-8.5, -1.14, 10.29], [-4.48, 3.01, 11.6], [-2.83, 3.67, 11.63], [-4.54, 1.26, 11.54], [-7.67, -1.69, 11.61], [-6.04, -1.01, 11.54], [-7.73, -3.47, 11.67], [-3.36, -1.19, 12.97], [-8.47, -1.19, 12.97], [0.0, 0.0, 13.26], [-5.11, 0.0, 13.26], [-1.75, 1.19, 13.54], [-6.86, 1.19, 13.54], [-2.53, 1.72, 14.91], [-4.17, 1.05, 14.91], [-2.51, 3.49, 14.91], [-5.77, -3.03, 14.91], [-7.41, -3.7, 14.91], [-5.75, -1.26, 14.91], [-1.75, 1.19, 16.28], [-6.86, 1.19, 16.28], [0.0, 0.0, 16.57], [-5.11, 0.0, 16.57], [-3.36, -1.19, 16.85], [-8.47, -1.19, 16.85], [-4.45, 3.03, 18.22], [-2.81, 3.7, 18.22], [-4.47, 1.26, 18.22], [-7.69, -1.72, 18.22], [-6.05, -1.05, 18.22], [-7.71, -3.49, 18.22], [-3.36, -1.19, 19.59], [-8.47, -1.19, 19.59], [0.0, 0.0, 19.88], [-5.11, 0.0, 19.88], [-1.75, 1.19, 20.16], [-6.86, 1.19, 20.16], [-2.49, 1.7, 21.56], [-4.15, 1.06, 21.5], [-2.42, 3.47, 21.61], [-5.8, -3.02, 21.5], [-7.4, -3.76, 21.55], [-5.81, -1.24, 21.49], [-1.69, 1.12, 22.88], [-6.87, 1.27, 22.87], [-10.17, -0.06, 23.34], [-5.18, 0.05, 23.07], [-3.49, -1.04, 23.75], [-8.76, -1.37, 24.2], [-4.53, 3.12, 25.03], [-3.06, 3.83, 24.92], [-4.48, 1.4, 24.64], [-7.5, -1.94, 25.11], [-6.08, -0.91, 24.74], [-7.24, -3.49, 24.57], [-3.67, -1.22, 26.57], [-7.53, -1.94, 26.85], [-5.11, 0.2, 26.23], [-4.27, 2.25, 44.6], [-2.06, 3.68, 44.6], [-8.02, -4.16, 43.67], [-3.16, 2.97, 43.85], [-2.96, 1.73, 42.95], [-1.5, -0.54, 42.97], [-3.95, -0.52, 42.3], [-8.86, -3.05, 42.3], [-2.23, 0.59, 41.52], [-8.95, -1.79, 41.5], [-2.66, -1.4, 40.73], [-1.79, 2.59, 40.73], [-0.86, 0.21, 40.12], [-3.59, 0.98, 40.12], [-3.16, 2.97, 39.33], [-8.02, -4.16, 39.33], [-9.83, -0.65, 38.53], [-4.85, 1.84, 38.54], [-2.29, 1.84, 37.93], [-2.17, -0.65, 37.93], [-8.96, -1.79, 37.14], [-2.23, 0.59, 37.14], [-1.04, 0.99, 36.34], [-3.41, 0.19, 36.34], [-4.35, 2.57, 35.74], [-1.98, 3.37, 35.74], [-8.02, -4.16, 34.94], [-3.17, 2.97, 34.94], [-3.1, 1.72, 34.14], [-1.36, -0.53, 34.15], [-3.91, -0.53, 33.54], [-8.9, -3.03, 33.54], [-2.23, 0.59, 32.75], [-8.96, -1.78, 32.74], [-2.65, -1.42, 31.95], [-1.79, 2.61, 31.95], [-0.9, 0.26, 31.31], [-3.54, 0.93, 31.34], [-3.16, 3.01, 30.54], [-8.05, -4.11, 30.52], [-9.86, -0.61, 29.77], [-4.9, 1.69, 29.86], [-2.27, 1.94, 29.06], [-2.23, -0.89, 29.04], [-3.71, -2.0, 28.5], [-2.69, 1.94, 27.73], [-1.68, 2.35, 26.91], [-3.97, 1.72, 27.35], [-7.5, -2.5, 44.6], [-5.3, -1.07, 44.6], [-4.78, 0.59, 43.67], [-6.4, -1.78, 43.85], [-6.2, -3.02, 42.95], [-6.61, -0.54, 42.97], [-9.05, -0.52, 42.3], [-5.62, 1.71, 42.3], [-7.34, 0.59, 41.52], [-3.84, -1.79, 41.5], [-7.77, -1.4, 40.73], [-5.03, -2.16, 40.73], [-5.97, 0.21, 40.12], [-6.83, -3.78, 40.12], [-6.4, -1.78, 39.33], [-4.78, 0.59, 39.33], [-4.72, -0.65, 38.53], [-8.08, -2.91, 38.54], [-5.53, -2.91, 37.93], [-7.28, -0.65, 37.93], [-3.85, -1.79, 37.14], [-7.34, 0.59, 37.14], [-6.15, 0.99, 36.34], [-8.52, 0.19, 36.34], [-7.58, -2.18, 35.74], [-5.22, -1.38, 35.74], [-4.78, 0.59, 34.94], [-6.4, -1.78, 34.94], [-6.34, -3.03, 34.14], [-6.46, -0.53, 34.15], [-9.02, -0.53, 33.54], [-5.66, 1.72, 33.54], [-7.34, 0.59, 32.75], [-3.85, -1.78, 32.74], [-7.77, -1.4, 31.97], [-5.02, -2.2, 31.94], [-5.9, 0.12, 31.4], [-6.84, -3.76, 31.32], [-6.42, -1.77, 30.55], [-4.72, 0.47, 30.61], [-4.66, -0.7, 29.71], [-8.09, -2.84, 29.71], [-5.56, -2.85, 29.14], [-7.19, -0.57, 29.19], [-8.87, -1.59, 28.3], [-7.48, 0.64, 28.36], [-6.39, 1.05, 27.48], [-8.69, 0.23, 27.72]], "largest_force_eV_per_A": 0.04}, "notes_on_the_results": {"warnings": ["InVO₄'s bare levels, and so the dipole, are those of its partly filled plane, and may be far from a real surface's. So may the line-up, where the crystals hardly bond.", "The joined cell has rearranged, moving an atom of O in InVO₄ by 1.4 Å and an atom of O in NbBO₄ by 1.6 Å, and another search could end elsewhere.", "Alone, the slab of InVO₄ has rearranged, moving an atom of O by 1.3 Å. Its bare levels are that slab's, and the work is measured against it.", "Alone, the slab of NbBO₄ has rearranged, moving an atom of O by 2.3 Å. Its bare levels are that slab's, and the work is measured against it."]}, "run_times": ["structure search with the learned potential PET-MAD and D3 (168 atoms): 541 s on 16 vCPUs (AMD EPYC).", "r²SCAN+rVV10 potentials and edges of a bulk crystal in our DFT code, 2 runs (12 atoms): 6 to 9 s each on 16 vCPUs (AMD EPYC).", "HSE06 band edges of a bulk crystal in our DFT code, 2 runs (12 atoms): 11 s each on 16 vCPUs (AMD EPYC, Intel Xeon).", "r²SCAN+rVV10 relaxation of a slab in our DFT code, 3 runs (72 to 168 atoms): 43 to 822 s each on 16 vCPUs (AMD EPYC, Intel Xeon).", "r²SCAN+rVV10 single point of a slab in our DFT code, 3 runs (72 to 168 atoms): 23 to 122 s each on 16 vCPUs (AMD EPYC, Intel Xeon)."]}